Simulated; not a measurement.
{"formula": "Fr2SeBr4Cl2", "space_group": "I4/mmm", "property": "effective masses", "method": {"name": "r²SCAN+rVV10 without spin–orbit coupling or phonons, as the bare bands' conductivity masses, averaged over each edge's carriers at 300 K", "program": "The DFT code and BoltzTraP2 26.3.1", "known_error": "In our tests against HSE06 with spin–orbit coupling, r²SCAN's mean masses were 8% off for the electrons of 12 semiconductors and 13% off for the holes of nine, which were mostly too light."}, "notes": ["A carrier's mass is the harmonic mean over directions.", "The distance to the next band is the least at one k-point, among the states within 0.1 eV of the edge.", "Spin–orbit coupling on its heavy atoms can change the masses markedly.", "Values are capped at 50 mₑ. A heavier mass is only rough, and the interpolation's noise can make it far too light.", "Coordinates of k are in the reciprocal axes of the conventional cell.", "The remaining notes are on the crystal's structure and ground state.", "Nearly all the compounds of Fr from which the hull is built are copies of like elements' compounds, so a missing competing phase is likelier than usual.", "The gap of a halide in r²SCAN+rVV10 is typically 25 to 35% too narrow, by our tests."], "caution": "Some of these results are doubtful; see the notes after them.", "values": {"electron_mass_mₑ": 0.51, "electron_masses_by_direction_mₑ": {"in the ab plane": 0.42, "along c": 0.93}, "electron_density_of_states_mass_mₑ": 1.3, "effective_density_of_conduction_states_at_300_K_per_cm3": 3.8e+19, "conduction_bottom_at": "zone-boundary point k = (0.5, 0, 0.5)", "distance_to_the_next_conduction_band_eV": 0.97, "hole_mass_mₑ": 1.4, "hole_masses_by_direction_mₑ": {"in the ab plane": 0.91, "along c": "over 50"}, "hole_density_of_states_mass_mₑ": 3.1, "effective_density_of_valence_states_at_300_K_per_cm3": 1.3e+20, "valence_top_at": "Γ", "distance_to_the_next_valence_band_eV": 0.29}, "structure": {"cell": {"a": 7.479, "c": 10.872}, "sites": [["Fr", "4d", 0, 0.5, 0.25], ["Se", "2a", 0, 0, 0], ["Br", "8h", 0.245, 0.245, 0], ["Cl", "4e", 0, 0, 0.2236]], "relaxed_in": "r²SCAN+rVV10", "starting_structure": "a guess, made by putting other elements into another crystal's structure, with its cell estimated from like compounds, by learned potentials and a fit to DFT's volumes"}, "ground_state": {"method": "r²SCAN+rVV10", "program": "dft", "energy_above_hull_meV_per_atom": 3, "magnetic_order": "none"}, "notes_on_the_results": {"notes": ["Holes, whose edge lies at Γ: 0.91 mₑ in the ab plane and 230 along c, with a harmonic mean of 1.37. Their density-of-states mass, with all bands and valleys, is 3.07 mₑ. At the edge's own wavevector, the next band lies 0.43 eV lower. Among the states within 0.1 eV of the edge, that vertical distance falls to about 0.29 eV.", "HSE06 puts the valence top at zone-boundary point k = (0.5, 0.5, 0.5), so the holes' masses may differ from these."]}, "run_times": {"this_property": ["r²SCAN+rVV10 single point with band energies, 2 runs (9 atoms, 3×3×3 k-mesh): 32 s (bands at 27 k-points) and 48 s (bands at 55 k-points) on 4 vCPUs (Intel Xeon).", "r²SCAN+rVV10 single point with band energies, 4 runs (9 atoms, 3×3×3 k-mesh): from 10 s (bands at 166 k-points) to 14 s (bands at 320 k-points) on 16 vCPUs (AMD EPYC), summing to 50 s.", "BoltzTraP2, band interpolation and Boltzmann transport (9 atoms, 4 bands, 458 irreducible k-points): 14 s on 4 vCPUs (Intel Xeon).", "Together these used 20 vCPU-minutes."]}}